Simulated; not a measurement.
{"material": "P2₁/c Ag₂SiS₃(001) on Pnnm OsSb₂(101)", "family": "junctions of semiconductors and insulators", "design": {"substrate": "OsSb2", "film": "Ag2SiS3", "fit": 1}, "method": "One abrupt interface between two stoichiometric slabs in vacuum, at 0 K, with the film strained to the substrate. Indices are on the axes of each space group's standard setting. Each crystal was relaxed beforehand in r²SCAN+rVV10 in VASP. The learned potential PET-MAD ranked its faces and endings, and with D3 chose the arrangement, and but for magnetic metals and some other magnets set the film's thinning and inner displacements and each slab's far face, which DFT holds as they are. r²SCAN+rVV10 in our DFT code (PAW, 480 eV, dipole correction) relaxed up to 6 Å on each side of the interface, and the same atoms of each slab alone, for up to three pairs of endings. The values are those of the pair with the highest work of separation less the cost of its two cuts, which is the potential's less what the bare slabs gain in DFT. Band edges are those of the unstrained bulk crystals in HSE06, plus any spin–orbit shift from r²SCAN in VASP, lined up by the atoms' potentials in each slab's middle, and followed to the interface along any field there.", "check_against_measurements": {"summary": "The valence offsets were compared with published measurements on 103 pairs, whatever face was measured, and the conduction offsets on 40, many of them derived from measured gaps. They were 0.91 and 0.93 eV off (root mean square). Half of the valence offsets were within 0.38 eV, but 19 missed by over 1 eV, and the worst by 3.9 eV. Sorted afterwards, those with a face that is said to be made neutral by a partly filled plane, or with a warning of a field, did no better than predicting no change, and those with a gap of over 6 eV were about 1.2 eV off. The work and the dipole are unchecked. About a fifth of the library was added after this comparison: most of its magnets, ordered alloys and semimetals, every crystal of over 24 atoms, and those with Pr, Nd or a noble gas.", "properties": {"valence offset": {"bar": "missed, with a mean error in a change of 0.92 eV, against a bar of 0.35 and 1.76 for predicting no change", "least_change_taken_as_resolved": "0.95 eV"}, "conduction offset": {"bar": "missed, with a mean error in a change of 0.70 eV, against a bar of 0.35 and 1.42 for predicting no change", "least_change_taken_as_resolved": "0.95 eV"}}}, "warnings": ["Nothing tests how far the two crystals would react in time, or whether this interface could be grown. Other faces, endings or oxygen contents can give very different values."], "caution": "Some of these results are doubtful; see the notes after them.", "substrate": {"formula": "OsSb2", "space_group": "Pnnm", "lattice_lengths_A": [5.95, 6.703, 3.226], "face": "(101)", "cells_in_the_ending": 1, "outer_planes_before_relaxing": "Sb₂, Os₂ at 0.5 Å, Sb₂ at 1.0 Å, Sb₂ at 2.8 Å", "on_the_relaxed_bare_face": "each element's outermost atom lies at a depth of 0.0 Å for Sb and 0.6 Å for Os", "hse06_gap_eV": 0.88, "r2scan_rvv10_gap_without_spin_orbit_coupling_eV": 0.51, "spin_orbit_coupling_included": true, "bare_ionisation_energy_eV": 5.02, "bare_electron_affinity_eV": 4.13}, "film": {"formula": "Ag2SiS3", "space_group": "P2_1/c", "lattice_lengths_A": [6.587, 6.612, 13.043], "face": "(001)", "cells_in_the_ending": 1, "outer_planes_before_relaxing": "Ag, S₂ at 1.2 Å, Ag at 1.7 Å, Si₂S at 2.8 Å (the cut goes through a plane of Ag₂, and leaves it partly filled, with Ag)", "on_the_relaxed_bare_face": "each element's outermost atom lies at a depth of 0.0 Å for Ag, 0.1 Å for S and 1.9 Å for Si", "note": "The lattice lengths are the unstrained crystal's, and the bare levels the strained film's.", "hse06_gap_eV": 2.51, "r2scan_rvv10_gap_without_spin_orbit_coupling_eV": 1.82, "spin_orbit_coupling_included": true, "bare_ionisation_energy_eV": 6.16, "bare_electron_affinity_eV": 3.65}, "fit": "1 cell of Ag₂SiS₃(001) on 1 of OsSb₂(101), with [100] along [010], in 45.4 Å² and 96 atoms; the film is strained by +2.4% and +1.8% in the plane and −2.7% along its normal", "values": {"valence_offset_eV": -1.1, "conduction_offset_eV": 0.53, "work_of_separation_J_per_m2": 0.79, "shortest_distance_across_A": 2.7, "interface_dipole_eV": 0.05, "alignment": "straddling (type I), with the lower conduction edge in OsSb₂ and the higher valence edge in OsSb₂"}, "standard_errors": {}, "definitions": {"valence_offset_eV": "The film's valence edge less the substrate's.", "conduction_offset_eV": "The film's conduction edge less the substrate's.", "work_of_separation_J_per_m2": "The energy to part the interface into two relaxed slabs, with the film still strained.", "shortest_distance_across_A": "The shortest distance between an atom of the substrate and one of the film.", "interface_dipole_eV": "How far joining raises the film's levels against the substrate's, from where a common vacuum level puts them."}, "search": ["the learned potential PET-MAD, with D3's dispersion, relaxed 32 placings of 2 pairs of endings, and has a work of separation of 0.88 J/m² for this one", "OsSb₂ ends, before relaxing and in one cell of its face, in Sb₂, Os₂ at 0.5 Å, Sb₂ at 1.0 Å, Sb₂ at 2.8 Å", "Ag₂SiS₃ ends, before relaxing and in one cell of its face, in Ag, S₂ at 1.2 Å, Ag at 1.7 Å, Si₂S at 2.8 Å (the cut goes through a plane of Ag₂, and leaves it partly filled, with Ag)"], "other_endings": ["in the same DFT with Ag₂SiS₃ ending in Ag, S₂ at 1.1 Å, Ag at 1.6 Å, Si₂S at 2.8 Å (the cut goes through a plane of Ag₂, and leaves it partly filled, with Ag), which ranks 0.07 J/m² behind: valence offset −1.22 eV, conduction offset +0.40 eV, dipole −0.07 eV and work of separation 0.71 J/m², with a bare ionisation energy of 6.17 eV for Ag₂SiS₃ and S–Os nearest across (its joined cell's furthest atom, of Ag, moved 0.52 Å; less sure, for next to no gap in the joined cell and states deep in a bare slab's gap)"], "bonding": "shortest distance across 2.70 Å (S–Sb, the film's atom first); contacts within 1.17 times their covalent radii and 0.7 Å of both atoms' shortest: S–Sb 4.4 per nm² at 2.70–2.74 Å, Ag–Os 4.4 per nm² at 2.73–2.74 Å, Ag–Sb 4.4 per nm² at 3.19–3.31 Å", "structure": {"cell_A": [[6.703, 0.0, 0.0], [0.0, 6.768, 0.0], [0.0, 0.0, 57.6]], "symbols": "Sb Sb Os Os Sb Sb Sb Sb Os Os Sb Sb Sb Sb Os Os Sb Sb Sb Sb Os Os Sb Sb Sb Sb Os Os Sb Sb Sb Sb Os Os Sb Sb Sb Sb Os Os Sb Sb Sb Sb Os Os Sb Sb Ag S S Ag S Si Si S Ag S S Ag Ag S S Ag S Si Si S Ag S S Ag Ag S S Ag S Si Si S Ag S S Ag Ag S S Ag S Si Si S Ag S S Ag", "substrate_atoms": 48, "positions_from_the_learned_potential_A": [[2.37, 3.09, 6.92], [0.98, 6.47, 6.93], [0.08, 4.12, 7.5], [3.26, 0.74, 7.51], [4.32, 5.11, 7.67], [5.73, 1.72, 7.68], [2.4, 1.54, 9.75], [0.95, 4.92, 9.75], [6.69, 2.47, 10.24], [3.37, 5.86, 10.23], [4.3, 3.46, 10.7], [5.76, 0.07, 10.7], [2.4, 6.74, 12.55], [0.95, 3.35, 12.55], [0.0, 0.92, 13.06], [3.35, 4.3, 13.06], [4.3, 1.87, 13.57], [5.76, 5.25, 13.57], [2.4, 5.2, 15.38], [0.95, 1.82, 15.38], [0.0, 6.15, 15.9], [3.35, 2.76, 15.9], [4.3, 0.33, 16.41], [5.76, 3.71, 16.41], [2.4, 3.66, 18.22], [0.95, 0.28, 18.22], [0.0, 4.61, 18.73], [3.35, 1.23, 18.73], [4.3, 5.56, 19.25], [5.76, 2.18, 19.25], [2.4, 2.13, 21.05], [0.95, 5.51, 21.05], [0.0, 3.07, 21.57], [3.35, 6.46, 21.57], [4.3, 4.02, 22.08], [5.76, 0.64, 22.08], [2.41, 0.55, 23.93], [0.94, 3.92, 23.92], [0.01, 1.53, 24.39], [3.34, 4.91, 24.38], [4.31, 2.46, 24.9], [5.74, 5.84, 24.88], [2.37, 5.72, 26.89], [0.99, 2.33, 26.94], [6.63, 6.72, 27.12], [3.43, 3.33, 27.15], [4.31, 0.96, 27.79], [5.75, 4.35, 27.79], [5.76, 5.68, 50.68], [4.14, 3.93, 50.63], [0.56, 0.79, 50.52], [5.09, 1.77, 49.71], [1.18, 4.49, 48.91], [3.35, 4.62, 48.82], [1.27, 6.67, 48.76], [3.43, 0.02, 48.59], [6.47, 3.0, 47.37], [4.05, 3.68, 47.08], [0.36, 0.58, 46.99], [2.34, 2.1, 45.95], [5.57, 5.49, 45.92], [0.83, 3.98, 44.89], [3.82, 0.26, 44.81], [1.4, 6.39, 44.34], [4.37, 3.43, 43.37], [6.54, 3.33, 43.16], [4.47, 1.28, 43.1], [6.64, 1.17, 42.89], [2.9, 4.97, 41.92], [0.49, 4.34, 41.44], [3.48, 0.62, 41.36], [5.45, 5.9, 40.35], [1.97, 2.5, 40.31], [3.94, 4.01, 39.28], [0.22, 0.96, 39.21], [4.51, 1.6, 38.73], [0.78, 4.55, 37.76], [2.95, 4.66, 37.55], [0.87, 6.71, 37.5], [3.04, 0.05, 37.28], [6.01, 3.01, 36.32], [3.6, 3.65, 35.84], [6.58, 0.59, 35.76], [1.85, 2.1, 34.74], [5.07, 5.49, 34.7], [0.3, 3.94, 33.62], [3.39, 0.29, 33.59], [0.98, 6.34, 33.37], [3.91, 3.3, 31.9], [6.09, 3.29, 31.86], [4.11, 1.12, 31.82], [6.31, 1.11, 31.76], [2.68, 3.83, 29.71], [0.16, 4.34, 30.22], [3.36, 0.14, 30.14], [0.84, 0.42, 29.64]], "relaxed_positions_A": [[2.37, 3.09, 6.92], [0.98, 6.47, 6.93], [0.08, 4.12, 7.5], [3.26, 0.74, 7.51], [4.32, 5.11, 7.67], [5.73, 1.72, 7.68], [2.4, 1.54, 9.75], [0.95, 4.92, 9.75], [6.69, 2.47, 10.24], [3.37, 5.86, 10.23], [4.3, 3.46, 10.7], [5.76, 0.07, 10.7], [2.4, 6.74, 12.55], [0.95, 3.35, 12.55], [0.0, 0.92, 13.06], [3.35, 4.3, 13.06], [4.3, 1.87, 13.57], [5.76, 5.25, 13.57], [2.4, 5.2, 15.38], [0.95, 1.82, 15.38], [0.0, 6.15, 15.9], [3.35, 2.76, 15.9], [4.3, 0.33, 16.41], [5.76, 3.71, 16.41], [2.4, 3.66, 18.22], [0.95, 0.28, 18.22], [0.0, 4.61, 18.73], [3.35, 1.23, 18.73], [4.3, 5.56, 19.25], [5.76, 2.18, 19.25], [2.4, 2.13, 21.05], [0.95, 5.51, 21.05], [0.0, 3.07, 21.57], [3.35, 6.46, 21.57], [4.3, 4.02, 22.08], [5.76, 0.64, 22.08], [2.39, 0.55, 23.92], [0.96, 3.92, 23.91], [0.02, 1.55, 24.39], [3.33, 4.93, 24.38], [4.33, 2.5, 24.9], [5.73, 5.87, 24.87], [2.37, 5.7, 26.89], [0.98, 2.32, 26.93], [6.61, 6.72, 27.09], [3.43, 3.33, 27.14], [4.31, 0.95, 27.8], [5.74, 4.35, 27.77], [5.74, 5.66, 50.66], [4.13, 3.9, 50.61], [0.54, 0.77, 50.5], [5.07, 1.75, 49.69], [1.16, 4.47, 48.89], [3.33, 4.6, 48.8], [1.25, 6.64, 48.74], [3.41, 0.0, 48.58], [6.45, 2.98, 47.35], [4.03, 3.66, 47.06], [0.34, 0.56, 46.97], [2.32, 2.07, 45.93], [5.55, 5.47, 45.9], [0.81, 3.95, 44.88], [3.8, 0.24, 44.8], [1.38, 6.37, 44.32], [4.36, 3.41, 43.35], [6.53, 3.3, 43.14], [4.45, 1.26, 43.09], [6.62, 1.14, 42.88], [2.88, 4.95, 41.9], [0.47, 4.32, 41.42], [3.46, 0.6, 41.35], [5.43, 5.87, 40.33], [1.96, 2.48, 40.3], [3.92, 3.99, 39.27], [0.2, 0.94, 39.19], [4.5, 1.57, 38.71], [0.76, 4.53, 37.75], [2.93, 4.64, 37.53], [0.85, 6.69, 37.48], [3.02, 0.03, 37.26], [5.99, 2.99, 36.3], [3.58, 3.63, 35.82], [6.57, 0.57, 35.75], [1.83, 2.07, 34.72], [5.05, 5.47, 34.68], [0.27, 3.95, 33.67], [3.4, 0.3, 33.62], [1.04, 6.31, 33.25], [3.9, 3.28, 31.87], [6.09, 3.3, 31.88], [4.11, 1.12, 31.83], [6.3, 1.12, 31.76], [2.64, 3.96, 29.69], [0.15, 4.39, 30.27], [3.33, 0.1, 30.17], [0.85, 0.55, 29.58]], "largest_force_eV_per_A": 0.034}, "notes_on_the_results": {"warnings": ["Alone, the slab of OsSb₂ has states deep in its gap, as a face that isn't fully reconstructed does. Its bare levels, the dipole and the work may therefore be far from a real surface's, and so may the line-up where the crystals hardly bond.", "Ag₂SiS₃'s bare levels, and so the dipole, are those of its partly filled plane, and may be far from a real surface's. So may the line-up, where the crystals hardly bond.", "The joined cell has next to no gap in r²SCAN, so the offsets depend on how the states there are filled.", "The joined cell has rearranged, moving an atom of Ag in Ag₂SiS₃ by 2.1 Å, and another search could end elsewhere."]}, "run_times": ["structure search with the learned potential PET-MAD and D3 (96 atoms): 269 s on 16 vCPUs (AMD EPYC).", "r²SCAN+rVV10 potentials and edges of a bulk crystal in our DFT code, 2 runs (6 to 24 atoms): 4 to 13 s each on 16 vCPUs (AMD EPYC).", "HSE06 band edges of a bulk crystal in our DFT code (6 atoms): 11 s on 16 vCPUs (AMD EPYC).", "HSE06 band edges of a bulk crystal in our DFT code (24 atoms): 30 s on 60 vCPUs (AMD EPYC).", "r²SCAN+rVV10 relaxation of a slab in our DFT code, 5 runs (48 to 96 atoms): 98 to 1,726 s each on 16 vCPUs (AMD EPYC, Intel Xeon).", "r²SCAN+rVV10 single point of a slab in our DFT code, 5 runs (48 to 96 atoms): 58 to 356 s each on 16 vCPUs (Intel Xeon)."]}